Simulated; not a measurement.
{"reaction": "PtH(CH3)(cod) + SiH4 → PtH2(cod) + SiH3CH3", "what": "Exchange of ligands in the gas: CH3 on Pt changes places with H on the Si of SiH4.", "abbreviations": {"cod": "1,5-cyclooctadiene, C8H12"}, "about": "One reaction of two uncharged molecules in the gas. The first is a precursor for atomic layer or chemical vapour deposition, a fragment of one or the product of its earlier exchanges, and the other a co-reactant, etchant, by-product or radical that it may meet. Such reactions run where doses overlap, and are only analogues of those on a surface. The reaction was listed by rule, so the same pair may react faster in another way, and its molecules may never have been made. Each is taken as a monomer, though some, such as BH3 and many of Al's, dimerise. Formulas show which atoms are joined, and no multiple bonds.", "method": {"program": "PySCF 2.15.1, in Gaussian basis sets with density fitting. Elements beyond Kr have scalar-relativistic core potentials, and lighter ones no relativity.", "search": "The learned potential OrbMol-v2 searched each molecule's shapes, conformers and spins. It sought the path from random guesses with the bonds half made, and by drawing the free molecules together, and followed each saddle down on both sides. Isomers of one complex are taken to interconvert freely.", "structures": "The lowest few forms of each molecule and the lowest path's saddles were relaxed in ωB97X-D3(BJ), in def2-TZVP with def2-SVP on C and H. So were that path's intermediates, and the reactants' complex and the deepest one where the potential binds them by over 34 kJ/mol, in one whole spin. That functional also gave the harmonic vibrations (by finite differences), the dipoles, the Mayer bond orders and the Hirshfeld charges, whose free atoms are spherical, spin-restricted Hartree–Fock ones.", "energies": "Single points on those structures in def2-TZVPD, with no counterpoise correction. ωB97M-V is the main method, and each molecule has the spin that is lowest in it. Open shells are unrestricted, and so is a singlet saddle, pair's complex or molecule with a partly filled d shell, where ωB97X-D3(BJ) finds that lower. Those states were tested for stability only in that functional, from which the others start. The d⁰ molecules of Cr, Ru and Os were tested too, unless a doubt says otherwise, but are taken as open shells only where all four functionals prefer that by 8 kJ/mol or more, since exact exchange favours it. Other singlet molecules are restricted and untested. r²SCAN has no exact exchange, and usually puts barriers too low. Spin–orbit coupling is left out, but for the levels of free O, OH and halogen atoms, which are from separate first-order PBE0 runs in our DFT code.", "thermal_terms": "Ideal gases at 1 bar, of rigid rotors with unscaled harmonic vibrations, each in one conformer. The entropy of modes under about 100 cm⁻¹ is damped by Grimme's formula. All the methods share these terms.", "rates": "Transition-state theory from the free reactants over each saddle, with Eckart's tunnelling. That is in series with their meeting, as hard spheres 5 Å across, and with the products' parting, by detailed balance with such a meeting (or for a single product, with its falling apart at kT/h). They're forward rates, in the limit of high pressure, with any complex in a steady state. An error of 10 kJ/mol changes one eightfold at 300 °C. The shared entropies' error can be tenfold too, and isn't in the spread."}, "known_errors": ["Against measurements on small molecules, ωB97M-V missed three of our five marks. Its reaction enthalpies are off by 7 kJ/mol on average (8%) in 27 cases with no transition metal, which passed, and by 20 (24%) in 14 with one, which missed. Its 16 rates of abstraction are off threefold on average, which passed. Its 12 other rates are off twentyfold, and their changes between like cases by 106%, which missed. The worst are its only two of transition metals: Ti(NMe2)4 with NH3 is ten million times too slow, for no known reason, and Fe(CO)4 with H2, which changes spin, 20,000 times too fast. Its 20 activation energies are off by 7 kJ/mol (42%), which missed. In that order CCSD(T), which lacks that Ti case, is off by 6%, 16%, elevenfold, eightfold and 21%. Four more cases have no calculated rate. Nearly all the rates are of silanes and germanes, and none is of Mo, W, Ru, Rh or Ir, nor of an exchange between centres, a silylation, an addition to an oxo or a transfer of O.", "In 47 random cases with a rate, most of them small, a separate search from other random starts gave one over ten times higher in 1 (2%), by 300,000 times, and over ten times lower in 2.", "DFT refines only the potential's lowest saddle for a stage, unless that fails. "], "molecules": {"PtH(CH3)(cod)": {"spin": "singlet", "reacting_bonds": ["Pt–C 2.06 Å, order 0.91"], "charges_e": ["Pt +0.27"], "dipole_D": 4.08, "symmetry_number": 1}, "SiH4": {"spin": "singlet", "reacting_bonds": ["Si–H 1.48 Å, order 0.96"], "charges_e": ["Si +0.29"], "dipole_D": 0.0, "symmetry_number": 12}, "PtH2(cod)": {"spin": "singlet", "reacting_bonds": ["Pt–H 1.59 Å, order 0.91"], "charges_e": ["Pt +0.17"], "dipole_D": 4.55, "symmetry_number": 2}, "SiH3CH3": {"spin": "singlet", "reacting_bonds": ["Si–C 1.87 Å, order 1.10"], "charges_e": ["Si +0.31"], "dipole_D": 0.83, "symmetry_number": 3}}, "reaction_enthalpy_at_298_K_kJ_mol": {"ωB97M-V": -42.7, "PW6B95-D3(BJ)": -40.3, "PBE0-D3(BJ)": -41.6, "r²SCAN-D4": -40.6, "range": "2.4 kJ/mol, 6% of their mean size", "signs": "agree"}, "of_which_zero_point_kJ_mol": 2.8, "reaction_entropy_at_298_K_J_mol_K": 10.1, "ωB97M-V_reaction_free_energy_at_1_bar_kJ_mol": {"100 °C": -46.7, "200 °C": -48.1, "300 °C": -49.5, "400 °C": -50.9}, "paths": [{"whole_spin": "singlet", "tries": 176, "path": "The lowest found. A lower one may exist.", "stages": [{"saddle_between": "the reactants' complex and an intermediate that of the reacting bonds has only the old Pt–C and the new Pt–H, by descents on the potential, whose saddle is like this one", "imaginary_mode_cm-1": "94i", "enthalpy_over_the_free_reactants_at_298_K_kJ_mol": {"ωB97M-V": 39.7, "PW6B95-D3(BJ)": 45.3, "PBE0-D3(BJ)": 34.5, "r²SCAN-D4": 40.5, "range": "10.8 kJ/mol, 27% of their mean size", "signs": "agree"}, "of_which_zero_point_kJ_mol": 8.9, "entropy_at_298_K_J_mol_K": -162.0, "parting": ["Pt–C 2.14 Å, order 0.82", "Si–H 1.56 Å, order 0.74"], "forming": ["Pt–H 1.84 Å, order 0.20", "Si–C 3.05 Å, order 0.04"], "other_bonds_between_the_two": ["Pt–Si 2.75 Å, order 0.29"], "charge_on_the_first_reactants_atoms_e": 0.05, "structure_Å": "Pt 0.00 0.00 0.00; C -1.11 -1.75 0.57; H -1.68 -2.20 -0.25; H -0.39 -2.51 0.92; H -1.81 -1.55 1.40; C 2.14 0.05 -0.30; H 2.37 -0.66 -1.10; C 1.60 1.30 -0.70; H 1.49 1.45 -1.78; C 1.68 2.58 0.11; H 2.67 3.05 0.00; H 0.95 3.29 -0.33; C 1.35 2.39 1.60; H 0.97 3.34 2.01; H 2.26 2.17 2.17; C 0.32 1.30 1.88; H -0.68 1.64 2.16; C 0.64 -0.01 2.17; H -0.12 -0.61 2.68; C 2.03 -0.61 2.17; H 1.90 -1.70 2.11; H 2.52 -0.40 3.13; C 2.91 -0.16 1.00; H 3.69 -0.92 0.83; H 3.45 0.77 1.25; H -0.13 -0.71 -1.39; Si -2.63 0.81 -0.09; H -2.81 0.67 1.37; H -3.38 2.04 -0.48; H -3.19 -0.32 -0.85; H -1.21 1.27 -0.55"}, {"imaginary_mode_cm-1": "295i", "enthalpy_over_the_free_reactants_at_298_K_kJ_mol": {"ωB97M-V": 77.6, "PW6B95-D3(BJ)": 84.5, "PBE0-D3(BJ)": 71.5, "r²SCAN-D4": 76.3, "range": "13.0 kJ/mol, 17% of their mean size", "signs": "agree"}, "of_which_zero_point_kJ_mol": 8.9, "entropy_at_298_K_J_mol_K": -167.9, "parting": ["Pt–C 2.37 Å, order 0.31", "Si–H 2.41 Å, order 0.08"], "forming": ["Pt–H 1.62 Å, order 0.74", "Si–C 2.10 Å, order 0.75"], "other_bonds_between_the_two": ["Pt–Si 2.49 Å, order 0.49"], "charge_on_the_first_reactants_atoms_e": 0.19, "structure_Å": "Pt 0.00 0.00 0.00; C -1.08 -1.96 -0.79; H -1.08 -2.14 0.29; H -0.64 -2.88 -1.23; H -2.11 -1.85 -1.15; C -0.57 2.07 -0.70; H -0.07 2.19 -1.66; C -1.74 1.31 -0.68; H -2.06 0.89 -1.64; C -2.81 1.41 0.40; H -3.79 1.27 -0.07; H -2.82 2.43 0.80; C -2.64 0.38 1.53; H -3.19 0.72 2.43; H -3.13 -0.56 1.22; C -1.20 0.05 1.86; H -1.05 -0.89 2.39; C -0.15 0.99 1.95; H 0.72 0.69 2.53; C -0.34 2.50 1.82; H 0.37 3.01 2.49; H -1.34 2.77 2.19; C -0.13 3.03 0.39; H -0.65 4.00 0.25; H 0.94 3.22 0.23; H 1.09 -0.96 0.59; Si 0.02 -0.98 -2.30; H 0.11 0.36 -2.96; H 1.37 0.33 -0.78; H 1.30 -1.71 -2.45; H -0.94 -1.64 -3.25"}], "lowest_complexes_found": [{"what": "an intermediate that of the reacting bonds has only the old Pt–C and the new Pt–H", "enthalpy_over_the_free_reactants_at_298_K_kJ_mol": {"ωB97M-V": -19.6, "PW6B95-D3(BJ)": -5.8, "PBE0-D3(BJ)": -17.0, "r²SCAN-D4": -16.9, "range": "13.8 kJ/mol, 93% of their mean size", "signs": "agree"}, "entropy_at_298_K_J_mol_K": -148.2, "parting": ["Pt–C 2.16 Å, order 0.78", "Si–H 2.61 Å, order 0.08"], "forming": ["Pt–H 1.62 Å, order 0.73", "Si–C 3.06 Å, order 0.04"], "other_bonds_between_the_two": ["Pt–Si 2.30 Å, order 0.91"], "charge_on_the_first_reactants_atoms_e": 0.19}]}], "rates": {"°C": [100, 200, 300, 400], "log10_rate_constant_cm3_per_molecule_and_s": {"ωB97M-V": [-26.0, -23.6, -22.0, -20.8], "PW6B95-D3(BJ)": [-27.0, -24.4, -22.6, -21.3], "PBE0-D3(BJ)": [-25.2, -22.9, -21.4, -20.3], "r²SCAN-D4": [-25.9, -23.5, -21.8, -20.7], "range": [1.8, 1.5, 1.2, 1.0]}, "ωB97M-V_log10_chance_per_collision": [-16.7, -14.3, -12.7, -11.5], "ωB97M-V_limited_at_300_°C_by": "a saddle", "ωB97M-V_tunnelling_factor_at_the_highest_saddle": [1.1, 1.0, 1.0, 1.0]}, "run_times": ["search over shapes, conformers and spins, with the learned potential OrbMol-v2 (26 atoms): 114 s on 16 vCPUs (Intel Xeon).", "ωB97X-D3(BJ) relaxations and vibrations, and single points in four functionals, in PySCF, 2 runs (23 to 26 atoms): 1,643 to 2,354 s each on 8 vCPUs (AMD EPYC).", "search over shapes, conformers and spins, with the learned potential OrbMol-v2, 3 runs (5 to 23 atoms): 13 to 60 s each on 4 vCPUs (Intel Xeon).", "ωB97X-D3(BJ) relaxations and vibrations, and single points in four functionals, in PySCF, 2 runs (5 to 8 atoms): 24 to 72 s each on 4 vCPUs (AMD EPYC).", "search for a reaction's path, with the learned potential OrbMol-v2, 2 runs (31 atoms): 2,825 to 2,833 s each on 16 vCPUs (AMD EPYC).", "ωB97X-D3(BJ) saddle search and vibrations, and single points in four functionals, in PySCF, 2 runs (31 atoms): 3,156 to 3,234 s each on 16 vCPUs (AMD EPYC, Intel Xeon).", "ωB97X-D3(BJ) relaxation of a complex, its vibrations, and single points in four functionals, in PySCF (31 atoms): 4,903 s on 16 vCPUs (AMD EPYC)."]}